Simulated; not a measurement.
{"formula": "Rh4Si3P", "space_group": "Pm", "property": "plasma frequency and Fermi velocity", "method": {"name": "r²SCAN", "program": "The DFT code and BoltzTraP2 26.3.1", "known_error": "In our tests on 28 metals, its plasma frequencies missed the measured ones by 13% in the median and were mostly too high, most of all in the magnets Fe and FeSn, at 1.7 and 2.6 times the measured."}, "notes": ["BoltzTraP2 interpolated the bands from 495 irreducible k-points. The sums over the Fermi surface are at 300 K, without spin–orbit coupling. The plasma frequency is Drude's, unscreened. All electrons are taken to have one mean free path λ, which isn't calculated. Correlations that make electrons heavier are left out."], "values": {"plasma_frequency_eV": 3.46, "rms_fermi_velocity_1e5_m_per_s": 6.21, "resistivity_times_mean_free_path_1e-16_ohm_m2": 26.5, "lowest_plasma_frequency_eV": 1.74, "highest_plasma_frequency_eV": 5.24, "resistivity_times_mean_free_path_along_best_axis_1e-16_ohm_m2": 12.4, "resistivity_times_mean_free_path_along_worst_axis_1e-16_ohm_m2": 80.4}, "structure": {"cell": {"a": 5.459, "b": 3.292, "c": 6.153, "beta": 90.25}, "sites": [["Rh", "1a", 0, 0, 0], ["Rh", "1a", 0.5056, 0, 0.9137], ["Rh", "1b", 0.5114, 0.5, 0.5137], ["Rh", "1b", 1.0071, 0.5, 0.4117], ["Si", "1a", 0.1965, 0, 0.6372], ["Si", "1a", 0.6853, 0, 0.277], ["Si", "1b", 0.3271, 0.5, 0.1437], ["P", "1b", 0.8289, 0.5, 0.7765]], "relaxed_in": "r²SCAN", "starting_structure": "a guess, made by putting other elements into a known structure and scaling its cell"}, "ground_state": {"method": "r²SCAN", "program": "dft", "energy_above_hull_meV_per_atom": 0, "magnetic_order": "none"}, "notes_on_the_results": {"notes": ["The plasma frequency is 5.24 eV along b, 2.32 at 4° from the normal to the ab plane and 1.74 at 4° from a, with a root mean square of 3.46. On their own k-mesh, these sums have 0.16 states per eV and atom at the Fermi level.", "The resistivity times λ is 12.4 × 10⁻¹⁶ Ω m² along b, 50.0 at 3° from the normal to the ab plane and 80.4 at 3° from a, with a harmonic mean of 26.5."]}, "run_times": {"this_property": ["r²SCAN single point with band energies, 3 runs (8 atoms, 384 k-points): from 9 s (bands at 186 k-points) to 12 s (bands at 320 k-points) on 16 vCPUs (AMD EPYC), summing to 33 s.", "BoltzTraP2, band interpolation and Boltzmann transport, 2 runs (8 atoms, 4 bands): 4 s (186 irreducible k-points) and 4 s (495 irreducible k-points) on 4 vCPUs (AMD EPYC).", "Together these used 9.3 vCPU-minutes."]}}